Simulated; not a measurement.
{"material": "I4/mcm W₅Si₃(110) on P6₃mc CuI(11-20)", "family": "metals on semiconductors and insulators", "design": {"substrate": "CuI P6_3mc", "film": "W5Si3", "fit": 1}, "method": "One abrupt interface between two stoichiometric slabs in vacuum, at 0 K, with the film strained to the substrate. Indices are on the axes of each space group's standard setting. Each crystal was relaxed beforehand in r²SCAN+rVV10 in VASP. The learned potential PET-MAD ranked its faces and endings, and with D3 chose the arrangement, and but for magnetic metals and some other magnets set the film's thinning and inner displacements and each slab's far face, which DFT holds as they are. r²SCAN+rVV10 in our DFT code (PAW, 480 eV, dipole correction) relaxed up to 6 Å on each side of the interface, and the same atoms of each slab alone, for up to three pairs of endings. The values are those of the pair with the highest work of separation less the cost of its two cuts, which is the potential's less what the bare slabs gain in DFT. Band edges are those of the unstrained bulk crystals in HSE06, plus any spin–orbit shift from r²SCAN in VASP, lined up by the atoms' potentials in each slab's middle, and followed to the interface along any field there.", "check_against_measurements": {"summary": "The barriers were compared with published measurements on 249 pairs, whatever face was measured and with a pair's two barriers related by its measured gap, and were 0.45 eV off for electrons and 0.53 for holes (root mean square), with the largest misses on wide gaps. Their differences between two substrates under one metal beat predicting none, though for electrons only narrowly without the gaps of over 5 eV, but those between two metals on one substrate didn't: they were 0.44 eV off against 0.38, though 70% of those measured at 0.2 eV or more had the right sign. The works were compared with those of 62 pairs, mostly from liquid drops on ceramics or glass and then raised by 28% (the median by which the solid metals' calculated surface energies exceed their liquids' measured surface tensions), and were 0.76 J/m² too high on average, most of all on nitrides, SiC and diamond, and their differences were worse than predicting none (1.04 against 0.54 J/m²). The dipole is unchecked. Where two metals' barriers were calculated to differ by 0.65 eV or more, the measured difference was typically a third of that, so a ranking of metals is the calculation's, and may not hold in real contacts. The 25 electron barriers that were calculated at 0.6 eV or less, with 1.5 eV or more for holes, were 0.5 eV too low on average. About a fifth of the library was added after this comparison: most of its magnets, ordered alloys and semimetals, every crystal of over 24 atoms, and those with Pr, Nd or a noble gas. Eleven electron barriers with those metals, seven of them Cr's, were then 0.77 eV off, or 0.43 without Cr on BN, which was 2.2 eV too low. Three more were stopped unfinished.", "properties": {"electron barrier": {"bar": "missed, with an error in a change of substrate of 0.63 eV, against a bar of 0.40 and 1.31 for predicting no change", "least_change_taken_as_resolved": "0.65 eV"}, "hole barrier": {"bar": "missed, with an error in a change of substrate of 0.80 eV, against a bar of 0.40 and 1.71 for predicting no change", "least_change_taken_as_resolved": "0.8 eV"}}, "failed": {"a barrier's change between two metals on one substrate": "an error of 0.44 eV, against a bar of 0.40 and 0.38 for predicting no change", "work of separation": "an error in a change of 1.04 J/m², against a bar of 0.45 and 0.54 for predicting no change"}}, "known_limit": "Against measurements of liquid metals on crystals with a gap, this method's works of separation did worse than predicting no change. They are those of ideal, clean faces, and can be many times the measured ones, above all on diamond, SiC and nitrides.", "warnings": ["Nothing tests how far the two crystals would react in time, or whether this interface could be grown. Other faces, endings or oxygen contents can give very different values."], "caution": "Some of these results are doubtful; see the notes after them.", "substrate": {"formula": "CuI", "space_group": "P6_3mc", "lattice_lengths_A": [4.216, 4.216, 6.964], "face": "(11-20)", "cells_in_the_ending": 1, "outer_planes_before_relaxing": "Cu₂I₂, Cu₂I₂ at 2.1 Å", "on_the_relaxed_bare_face": "each element's outermost atom lies at a depth of 0.0 Å for I and 1.3 Å for Cu", "hse06_gap_eV": 2.59, "r2scan_rvv10_gap_without_spin_orbit_coupling_eV": 1.72, "spin_orbit_coupling_included": true, "bare_ionisation_energy_eV": 5.42, "bare_electron_affinity_eV": 2.82}, "film": {"formula": "W5Si3", "space_group": "I4/mcm", "lattice_lengths_A": [9.595, 9.595, 4.925], "face": "(110)", "cells_in_the_ending": 1, "outer_planes_before_relaxing": "W₂Si, W₂ at 1.0 Å, W₂Si₂ at 2.4 Å", "on_the_relaxed_bare_face": "each element's outermost atom lies at a depth of 0.0 Å for Si and 0.3 Å for W", "note": "The lattice lengths are the unstrained crystal's, and the bare levels the strained film's.", "bare_work_function_eV": 4.65}, "fit": "3 cells of W₅Si₃(110) on 2 of CuI(11-20), with [1-1-3] along [1-101], in 101.7 Å² and 168 atoms; the film is strained by +2.6% and −1.2% in the plane and −0.5% along its normal", "values": {"electron_barrier_eV": 1.16, "hole_barrier_eV": 1.43, "work_of_separation_J_per_m2": 1.44, "shortest_distance_across_A": 2.31, "interface_dipole_eV": 0.67}, "standard_errors": {}, "definitions": {"electron_barrier_eV": "The substrate's conduction edge less the Fermi level.", "hole_barrier_eV": "The Fermi level less the substrate's valence edge.", "work_of_separation_J_per_m2": "The energy to part the interface into two relaxed slabs, with the film still strained.", "shortest_distance_across_A": "The shortest distance between an atom of the substrate and one of the film.", "interface_dipole_eV": "How far joining raises the film's levels against the substrate's, from where a common vacuum level puts them."}, "search": ["the learned potential PET-MAD, with D3's dispersion, relaxed 30 placings of 3 pairs of endings, and has a work of separation of 1.41 J/m² for this one", "CuI ends, before relaxing and in one cell of its face, in Cu₂I₂, Cu₂I₂ at 2.1 Å", "W₅Si₃ ends, before relaxing and in one cell of its face, in W₂Si, W₂ at 1.0 Å, W₂Si₂ at 2.4 Å"], "other_endings": ["in the same DFT with W₅Si₃ ending in Si, W₂Si at 1.0 Å, W₂ at 2.0 Å (the cut goes through a plane of Si₂, and leaves it partly filled, with Si), which ranks 0.16 J/m² behind: electron barrier 2.03 eV, hole barrier 0.56 eV, dipole +0.10 eV and work of separation 1.38 J/m², with a bare work function of 4.95 eV for W₅Si₃ and Si–Cu nearest across (its joined cell's furthest atom, of Cu, moved 3.11 Å; less sure, for charge in r²SCAN's own bands, a rearranged joined cell, a rearranged bare slab and the start of a reaction or of mixing)", "in the same DFT with W₅Si₃ ending in Si₂, W₂Si at 1.0 Å, W₂ at 2.0 Å, which ranks 0.70 J/m² behind: electron barrier 1.93 eV, hole barrier 0.66 eV, dipole +0.08 eV and work of separation 0.77 J/m², with a bare work function of 4.84 eV for W₅Si₃ and Si–Cu nearest across (its joined cell's furthest atom, of Cu, moved 1.77 Å; less sure, for a rearranged joined cell and a rearranged bare slab)"], "bonding": "shortest distance across 2.31 Å (Si–Cu, the film's atom first); contacts within 1.17 times their covalent radii and 0.7 Å of both atoms' shortest: Si–Cu 2.0 per nm² at 2.31–2.39 Å, W–Cu 11.8 per nm² at 2.54–2.83 Å, W–I 8.8 per nm² at 2.85–3.36 Å", "structure": {"cell_A": [[6.964, 7.302, 0.0], [-6.964, 7.302, 0.0], [0.0, 0.0, 44.8]], "symbols": "Cu Cu I I Cu Cu I I Cu Cu I I Cu Cu I I Cu Cu I I Cu Cu I I Cu Cu I I Cu Cu I I Cu Cu I I Cu Cu I I Cu Cu I I Cu Cu I I Cu Cu I I Cu Cu I I Cu Cu I I Cu Cu I I Cu Cu I I Cu Cu I I Si Si W W Si W W W W Si Si W W Si W W Si Si W W Si W W W W Si Si W W Si W W Si Si W W Si W W W W Si Si W W Si W W Si Si W W Si W W W W Si Si W W Si W W Si Si W W Si W W W W Si Si W W Si W W Si Si W W Si W W W W Si Si W W Si W W", "substrate_atoms": 72, "positions_from_the_learned_potential_A": [[-0.02, 4.19, 8.02], [-3.51, 10.42, 8.0], [-2.16, 12.17, 6.75], [1.31, 2.45, 6.74], [0.1, 1.65, 8.8], [3.58, 5.67, 8.8], [-2.38, 8.33, 8.96], [1.11, 6.29, 8.96], [0.1, 4.87, 10.82], [-3.38, 9.74, 10.83], [4.48, 4.84, 11.08], [1.0, 2.47, 11.08], [0.0, 1.22, 13.11], [3.48, 6.09, 13.11], [-2.58, 8.52, 13.11], [0.9, 6.09, 13.11], [0.0, 4.87, 15.22], [-3.48, 9.74, 15.22], [4.38, 4.87, 15.22], [0.9, 2.43, 15.22], [0.0, 1.22, 17.32], [3.48, 6.09, 17.32], [-2.58, 8.52, 17.32], [0.9, 6.09, 17.32], [0.14, 4.94, 19.54], [-3.45, 9.75, 19.41], [4.43, 4.87, 19.36], [0.94, 2.45, 19.41], [-0.02, 0.98, 21.26], [3.53, 6.14, 21.41], [-2.65, 8.52, 21.56], [1.01, 6.01, 21.79], [1.19, 5.03, 24.45], [-3.9, 8.58, 24.02], [-2.35, 11.69, 23.09], [0.66, 2.28, 23.47], [-0.02, 11.5, 8.02], [3.45, 10.42, 8.0], [-2.16, 4.86, 6.75], [1.31, 9.75, 6.74], [0.1, 8.95, 8.8], [-3.38, 5.67, 8.8], [4.59, 8.33, 8.96], [-5.86, 6.29, 8.96], [0.1, 12.17, 10.82], [3.58, 9.74, 10.83], [-2.48, 4.84, 11.08], [1.0, 9.77, 11.08], [0.0, 8.52, 13.11], [-3.48, 6.09, 13.11], [4.38, 8.52, 13.11], [0.9, 13.39, 13.11], [0.0, 12.17, 15.22], [3.48, 9.74, 15.22], [-2.58, 4.87, 15.22], [0.9, 9.74, 15.22], [0.0, 8.52, 17.32], [-3.48, 6.09, 17.32], [4.38, 8.52, 17.32], [0.9, 13.39, 17.32], [0.06, 12.16, 19.44], [3.38, 9.76, 19.33], [-2.48, 4.79, 19.31], [0.84, 9.67, 19.54], [-0.04, 8.38, 21.67], [-3.69, 6.28, 20.94], [4.37, 8.56, 21.41], [0.88, 13.22, 21.7], [1.17, 12.52, 24.45], [4.57, 9.8, 23.68], [-2.38, 5.29, 23.16], [1.13, 9.6, 23.91], [1.2, 5.04, 38.05], [1.2, 2.6, 38.06], [-0.9, 8.68, 36.96], [-3.66, 8.69, 36.96], [-2.29, 11.12, 36.97], [2.29, 3.82, 36.02], [0.1, 11.12, 36.03], [-2.29, 7.47, 34.6], [-2.29, 9.9, 34.6], [0.07, 8.68, 34.64], [-4.65, 8.68, 34.65], [0.16, 11.12, 33.29], [2.23, 3.82, 33.29], [-2.28, 11.12, 32.36], [-3.69, 8.69, 32.26], [-0.88, 8.69, 32.26], [1.2, 2.6, 31.26], [1.2, 5.03, 31.26], [-0.88, 11.12, 30.27], [3.28, 3.81, 30.27], [-2.28, 8.69, 30.18], [-4.73, 8.69, 29.23], [0.16, 8.68, 29.23], [-2.27, 9.9, 27.89], [-2.28, 7.47, 27.91], [0.06, 11.12, 27.88], [2.32, 3.8, 27.89], [0.12, 8.64, 26.5], [-4.67, 8.68, 26.57], [-2.21, 8.65, 25.53], [3.41, 3.81, 25.63], [-0.93, 11.09, 25.58], [-5.77, 7.47, 38.05], [1.2, 12.34, 38.06], [-0.9, 3.81, 36.96], [3.3, 11.12, 36.96], [-2.29, 6.25, 36.97], [-4.67, 6.25, 36.02], [0.1, 6.25, 36.03], [-2.29, 2.6, 34.6], [-2.29, 5.03, 34.6], [0.07, 3.82, 34.64], [2.32, 11.12, 34.65], [0.16, 6.25, 33.29], [-4.73, 6.25, 33.29], [-2.28, 6.25, 32.36], [3.28, 11.12, 32.26], [-0.88, 3.82, 32.26], [1.2, 12.34, 31.26], [-5.77, 7.47, 31.26], [-0.87, 6.26, 30.27], [-3.69, 6.26, 30.27], [-2.29, 3.82, 30.21], [2.22, 11.13, 29.21], [0.16, 3.82, 29.22], [-2.29, 5.03, 27.98], [-2.3, 2.59, 27.98], [0.09, 6.27, 27.91], [-4.66, 6.28, 27.89], [0.09, 3.83, 26.57], [2.28, 11.18, 26.56], [-2.31, 3.76, 25.67], [-3.6, 6.25, 25.63], [-0.96, 6.21, 25.65], [1.2, 9.9, 38.05], [1.2, 7.47, 38.06], [-0.9, 13.55, 36.96], [3.3, 6.25, 36.96], [4.68, 8.69, 36.97], [2.29, 8.69, 36.02], [0.1, 1.38, 36.03], [4.68, 5.04, 34.6], [4.68, 7.47, 34.6], [0.07, 13.55, 34.64], [2.32, 6.25, 34.65], [0.16, 1.38, 33.29], [2.23, 8.69, 33.29], [4.68, 8.69, 32.36], [3.28, 6.25, 32.26], [-0.88, 13.55, 32.26], [1.2, 7.47, 31.26], [1.2, 9.9, 31.26], [-0.87, 1.38, 30.28], [3.26, 8.68, 30.28], [4.68, 6.22, 30.21], [2.24, 6.23, 29.23], [0.15, 13.55, 29.23], [4.66, 7.46, 28.01], [4.68, 5.04, 27.94], [0.07, 1.37, 27.89], [2.29, 8.66, 27.91], [0.09, 13.59, 26.53], [2.29, 6.22, 26.52], [4.67, 6.36, 25.57], [3.32, 8.66, 25.69], [-0.99, 1.37, 25.65]], "relaxed_positions_A": [[-0.02, 4.19, 8.02], [-3.51, 10.42, 8.0], [-2.16, 12.17, 6.75], [1.31, 2.45, 6.74], [0.1, 1.65, 8.8], [3.58, 5.67, 8.8], [-2.38, 8.33, 8.96], [1.11, 6.29, 8.96], [0.1, 4.87, 10.82], [-3.38, 9.74, 10.83], [4.48, 4.84, 11.08], [1.0, 2.47, 11.08], [0.0, 1.22, 13.11], [3.48, 6.09, 13.11], [-2.58, 8.52, 13.11], [0.9, 6.09, 13.11], [0.0, 4.87, 15.22], [-3.48, 9.74, 15.22], [4.38, 4.87, 15.22], [0.9, 2.43, 15.22], [0.0, 1.22, 17.32], [3.48, 6.09, 17.32], [-2.58, 8.52, 17.32], [0.9, 6.09, 17.32], [0.11, 4.92, 19.53], [-3.46, 9.76, 19.42], [4.42, 4.87, 19.37], [0.93, 2.44, 19.39], [-0.04, 0.98, 21.29], [3.54, 6.1, 21.49], [-2.64, 8.55, 21.54], [1.01, 6.0, 21.73], [1.19, 5.04, 24.46], [-4.02, 8.47, 24.09], [-2.35, 11.7, 23.18], [0.62, 2.28, 23.44], [-0.02, 11.5, 8.02], [3.45, 10.42, 8.0], [-2.16, 4.86, 6.75], [1.31, 9.75, 6.74], [0.1, 8.95, 8.8], [-3.38, 5.67, 8.8], [4.59, 8.33, 8.96], [-5.86, 6.29, 8.96], [0.1, 12.17, 10.82], [3.58, 9.74, 10.83], [-2.48, 4.84, 11.08], [1.0, 9.77, 11.08], [0.0, 8.52, 13.11], [-3.48, 6.09, 13.11], [4.38, 8.52, 13.11], [0.9, 13.39, 13.11], [0.0, 12.17, 15.22], [3.48, 9.74, 15.22], [-2.58, 4.87, 15.22], [0.9, 9.74, 15.22], [0.0, 8.52, 17.32], [-3.48, 6.09, 17.32], [4.38, 8.52, 17.32], [0.9, 13.39, 17.32], [0.04, 12.14, 19.44], [3.39, 9.76, 19.35], [-2.5, 4.82, 19.33], [0.83, 9.66, 19.52], [-0.02, 8.38, 21.71], [-3.63, 6.26, 21.09], [4.35, 8.53, 21.4], [0.89, 13.22, 21.65], [1.16, 12.55, 24.46], [4.6, 9.84, 23.67], [-2.35, 5.3, 23.2], [1.12, 9.56, 23.85], [1.2, 5.05, 38.09], [1.21, 2.61, 38.1], [-0.9, 8.7, 37.0], [-3.66, 8.7, 37.0], [-2.28, 11.14, 37.01], [2.3, 3.83, 36.06], [0.1, 11.13, 36.06], [-2.28, 7.48, 34.63], [-2.28, 9.91, 34.63], [0.08, 8.7, 34.68], [-4.64, 8.7, 34.68], [0.17, 11.13, 33.32], [2.24, 3.83, 33.32], [-2.28, 11.13, 32.4], [-3.68, 8.7, 32.3], [-0.88, 8.7, 32.3], [1.2, 2.61, 31.3], [1.2, 5.05, 31.3], [-0.87, 11.12, 30.3], [3.3, 3.82, 30.29], [-2.27, 8.71, 30.2], [-4.72, 8.7, 29.26], [0.17, 8.69, 29.24], [-2.25, 9.91, 27.89], [-2.28, 7.48, 27.92], [0.04, 11.16, 27.92], [2.34, 3.82, 27.94], [0.14, 8.64, 26.52], [-4.67, 8.69, 26.62], [-2.23, 8.62, 25.54], [3.42, 3.81, 25.69], [-0.87, 11.04, 25.59], [-5.76, 7.48, 38.09], [1.21, 12.35, 38.1], [-0.9, 3.83, 37.0], [3.31, 11.13, 37.0], [-2.28, 6.27, 37.01], [-4.66, 6.26, 36.06], [0.1, 6.26, 36.06], [-2.28, 2.61, 34.63], [-2.28, 5.05, 34.63], [0.08, 3.83, 34.68], [2.32, 11.13, 34.68], [0.17, 6.26, 33.32], [-4.73, 6.26, 33.32], [-2.28, 6.26, 32.4], [3.28, 11.13, 32.3], [-0.88, 3.83, 32.3], [1.2, 12.35, 31.3], [-5.76, 7.48, 31.3], [-0.89, 6.27, 30.3], [-3.68, 6.27, 30.3], [-2.29, 3.83, 30.24], [2.23, 11.14, 29.23], [0.15, 3.83, 29.24], [-2.25, 5.04, 27.99], [-2.29, 2.61, 28.0], [0.09, 6.28, 27.94], [-4.64, 6.26, 27.93], [0.16, 3.82, 26.59], [2.22, 11.17, 26.59], [-2.3, 3.79, 25.71], [-3.63, 6.23, 25.65], [-0.95, 6.19, 25.69], [1.2, 9.92, 38.09], [1.21, 7.48, 38.1], [-0.9, 13.56, 37.0], [3.31, 6.26, 37.0], [4.69, 8.7, 37.01], [2.3, 8.7, 36.06], [0.1, 1.39, 36.06], [4.68, 5.05, 34.63], [4.68, 7.48, 34.63], [0.08, 13.57, 34.68], [2.32, 6.26, 34.68], [0.17, 1.4, 33.32], [2.24, 8.7, 33.32], [4.69, 8.7, 32.4], [3.28, 6.26, 32.3], [-0.88, 13.57, 32.3], [1.2, 7.48, 31.3], [1.2, 9.92, 31.3], [-0.87, 1.4, 30.31], [3.28, 8.7, 30.33], [4.68, 6.23, 30.23], [2.26, 6.27, 29.24], [0.14, 13.57, 29.24], [4.67, 7.47, 28.01], [4.67, 5.05, 27.92], [0.07, 1.4, 27.93], [2.32, 8.69, 27.95], [0.14, 13.63, 26.53], [2.25, 6.25, 26.51], [4.68, 6.41, 25.62], [3.34, 8.72, 25.7], [-0.99, 1.43, 25.69]], "largest_force_eV_per_A": 0.057}, "notes_on_the_results": {"warnings": ["The joined cell has rearranged, moving an atom of Cu in CuI by 1.5 Å, and another search could end elsewhere.", "The crystals have begun to react or mix, and the values include that. These atoms have lost at least half of their shortest bonds to their own crystal, and are bonded to the other: 1 I of CuI (from Cu to W).", "Alone, the slab of CuI has rearranged, moving an atom of Cu by 1.4 Å. Its bare levels are that slab's, and the work is measured against it."]}, "run_times": ["structure search with the learned potential PET-MAD and D3 (168 atoms): 316 s on 16 vCPUs (AMD EPYC).", "r²SCAN+rVV10 potentials and edges of a bulk crystal in our DFT code (4 atoms): 6 s on 16 vCPUs (AMD EPYC).", "HSE06 band edges of a bulk crystal in our DFT code (4 atoms): 8 s on 16 vCPUs (AMD EPYC).", "r²SCAN+rVV10 relaxation of a slab in our DFT code, 7 runs (72 to 168 atoms): 86 to 1,386 s each on 16 vCPUs (Intel Xeon).", "r²SCAN+rVV10 single point of a slab in our DFT code, 3 runs (168 atoms): 294 to 494 s each on 60 vCPUs (AMD EPYC, Intel Xeon).", "r²SCAN+rVV10 single point of a slab in our DFT code, 4 runs (72 to 96 atoms): 116 to 351 s each on 16 vCPUs (Intel Xeon)."]}